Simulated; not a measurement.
{"material": "P4/nmm NdOBr(001) on P3₁21 Se(10-10)", "family": "junctions of semiconductors and insulators", "design": {"substrate": "Se", "film": "NdOBr", "fit": 1}, "method": "One abrupt interface between two stoichiometric slabs in vacuum, at 0 K, with the film strained to the substrate. Indices are on the axes of each space group's standard setting. Each crystal was relaxed beforehand in r²SCAN+rVV10 in VASP. The learned potential PET-MAD ranked its faces and endings, and with D3 chose the arrangement, and but for magnetic metals and some other magnets set the film's thinning and inner displacements and each slab's far face, which DFT holds as they are. r²SCAN+rVV10 in our DFT code (PAW, 480 eV, dipole correction) relaxed up to 6 Å on each side of the interface, and the same atoms of each slab alone, for up to three pairs of endings. The values are those of the pair with the highest work of separation less the cost of its two cuts, which is the potential's less what the bare slabs gain in DFT. Band edges are those of the unstrained bulk crystals in HSE06, plus any spin–orbit shift from r²SCAN in VASP, lined up by the atoms' potentials in each slab's middle, and followed to the interface along any field there.", "check_against_measurements": {"summary": "The valence offsets were compared with published measurements on 103 pairs, whatever face was measured, and the conduction offsets on 40, many of them derived from measured gaps. They were 0.91 and 0.93 eV off (root mean square). Half of the valence offsets were within 0.38 eV, but 19 missed by over 1 eV, and the worst by 3.9 eV. Sorted afterwards, those with a face that is said to be made neutral by a partly filled plane, or with a warning of a field, did no better than predicting no change, and those with a gap of over 6 eV were about 1.2 eV off. The work and the dipole are unchecked. About a fifth of the library was added after this comparison: most of its magnets, ordered alloys and semimetals, every crystal of over 24 atoms, and those with Pr, Nd or a noble gas.", "properties": {"valence offset": {"bar": "missed, with a mean error in a change of 0.92 eV, against a bar of 0.35 and 1.76 for predicting no change", "least_change_taken_as_resolved": "0.95 eV"}, "conduction offset": {"bar": "missed, with a mean error in a change of 0.70 eV, against a bar of 0.35 and 1.42 for predicting no change", "least_change_taken_as_resolved": "0.95 eV"}}}, "warnings": ["The 4f electrons of Nd are held in the core, as for a trivalent atom, by pslibrary's PAW files with an added f projector that was set by agreement with VASP.", "In real NdOBr, 4f levels can lie inside this gap, which may then be narrower by half an eV or more, and neither code has them.", "Nothing tests how far the two crystals would react in time, or whether this interface could be grown. Other faces, endings or oxygen contents can give very different values."], "substrate": {"formula": "Se", "space_group": "P3_121", "lattice_lengths_A": [4.312, 4.312, 5.031], "face": "(10-10)", "cells_in_the_ending": 1, "outer_planes_before_relaxing": "Se, Se at 0.9 Å, Se at 1.7 Å", "hse06_gap_eV": 1.57, "r2scan_rvv10_gap_without_spin_orbit_coupling_eV": 1.09, "spin_orbit_coupling_included": true, "bare_ionisation_energy_eV": 5.42, "bare_electron_affinity_eV": 3.85}, "film": {"formula": "NdOBr", "space_group": "P4/nmm", "lattice_lengths_A": [4.047, 4.047, 7.501], "face": "(001)", "cells_in_the_ending": 1, "outer_planes_before_relaxing": "Br, Nd at 1.5 Å, O₂ at 2.7 Å", "on_the_relaxed_bare_face": "each element's outermost atom lies at a depth of 0.0 Å for Br, 1.6 Å for Nd and 2.8 Å for O", "note": "The lattice lengths are the unstrained crystal's, and the bare levels the strained film's.", "hse06_gap_eV": 5.5, "r2scan_rvv10_gap_without_spin_orbit_coupling_eV": 4.92, "spin_orbit_coupling_included": true, "bare_ionisation_energy_eV": 7.68, "bare_electron_affinity_eV": 2.18}, "fit": "8 cells of NdOBr(001) on 6 of Se(10-10), with [1-10] along [1-21-6], in 130.2 Å² and 252 atoms; the film is strained by +4.2% and −4.7% in the plane and +0.9% along its normal", "values": {"valence_offset_eV": -2.29, "conduction_offset_eV": 1.63, "work_of_separation_J_per_m2": 0.19, "shortest_distance_across_A": 3.48, "interface_dipole_eV": -0.03, "alignment": "straddling (type I), with the lower conduction edge in Se and the higher valence edge in Se"}, "standard_errors": {}, "definitions": {"valence_offset_eV": "The film's valence edge less the substrate's.", "conduction_offset_eV": "The film's conduction edge less the substrate's.", "work_of_separation_J_per_m2": "The energy to part the interface into two relaxed slabs, with the film still strained.", "shortest_distance_across_A": "The shortest distance between an atom of the substrate and one of the film.", "interface_dipole_eV": "How far joining raises the film's levels against the substrate's, from where a common vacuum level puts them."}, "search": ["the learned potential PET-MAD, with D3's dispersion, relaxed 32 placings, and has a work of separation of 0.18 J/m² for this one", "Se ends, before relaxing and in one cell of its face, in Se, Se at 0.9 Å, Se at 1.7 Å", "NdOBr ends, before relaxing and in one cell of its face, in Br, Nd at 1.5 Å, O₂ at 2.7 Å", "the potential has no spin, and was given La in place of Nd"], "other_endings": [], "bonding": "shortest distance across 3.48 Å (Br–Se, the film's atom first); contacts within 1.17 times their covalent radii and 0.7 Å of both atoms' shortest: none", "structure": {"cell_A": [[4.312, 10.062, 0.0], [-12.936, 0.0, 0.0], [0.0, 0.0, 60.48]], "symbols": "Se Se Se Se Se Se Se Se Se Se Se Se Se Se Se Se Se Se Se Se Se Se Se Se Se Se Se Se Se Se Se Se Se Se Se Se Se Se Se Se Se Se Se Se Se Se Se Se Se Se Se Se Se Se Se Se Se Se Se Se Se Se Se Se Se Se Se Se Se Se Se Se Se Se Se Se Se Se Se Se Se Se Se Se Se Se Se Se Se Se Se Se Se Se Se Se Se Se Se Se Se Se Se Se Se Se Se Se Br Nd O O Nd Br Br Nd O O Nd Br Br Nd O O Nd Br Br Nd O O Nd Br Br Nd O O Nd Br Br Nd O O Nd Br Br Nd O O Nd Br Br Nd O O Nd Br Br Nd O O Nd Br Br Nd O O Nd Br Br Nd O O Nd Br Br Nd O O Nd Br Br Nd O O Nd Br Br Nd O O Nd Br Br Nd O O Nd Br Br Nd O O Nd Br Br Nd O O Nd Br Br Nd O O Nd Br Br Nd O O Nd Br Br Nd O O Nd Br Br Nd O O Nd Br Br Nd O O Nd Br Br Nd O O Nd Br Br Nd O O Nd Br", "substrate_atoms": 108, "positions_from_the_learned_potential_A": [[-1.71, 9.96, 7.83], [-7.44, 1.6, 8.61], [-6.0, 3.26, 9.53], [-3.86, 10.05, 11.71], [-5.29, 1.68, 12.56], [-8.13, 3.35, 13.41], [-5.98, 0.0, 15.44], [-7.45, 1.68, 16.29], [-5.98, 3.35, 17.14], [-8.13, 0.0, 19.18], [-5.29, 1.68, 20.03], [-8.13, 3.35, 20.88], [-5.98, 0.0, 22.91], [-7.44, 1.68, 23.77], [-6.02, 3.37, 24.63], [-8.16, 0.04, 26.79], [-5.25, 1.73, 27.73], [-8.14, 3.51, 28.28], [-6.02, 4.93, 7.83], [-7.44, 6.63, 8.61], [-6.0, 8.29, 9.53], [-8.17, 5.02, 11.71], [-5.29, 6.71, 12.56], [-8.13, 8.39, 13.41], [-5.98, 5.03, 15.44], [-7.45, 6.71, 16.29], [-5.98, 8.39, 17.14], [-8.13, 5.03, 19.18], [-5.29, 6.71, 20.03], [-8.13, 8.39, 20.88], [-5.98, 5.03, 22.91], [-7.43, 6.73, 23.72], [-6.0, 8.4, 24.61], [-8.23, 5.18, 26.61], [-5.35, 6.74, 27.64], [-8.31, 8.48, 28.5], [2.6, 9.96, 7.83], [-3.13, 1.6, 8.61], [-1.69, 3.26, 9.53], [0.46, 10.05, 11.71], [-0.98, 1.68, 12.56], [-3.82, 3.35, 13.41], [-1.66, 0.0, 15.44], [-3.14, 1.68, 16.29], [-1.66, 3.35, 17.14], [-3.82, 0.0, 19.18], [-0.98, 1.68, 20.03], [-3.82, 3.35, 20.88], [-1.66, 0.0, 22.91], [-3.12, 1.67, 23.8], [-1.68, 3.37, 24.62], [-3.82, 0.01, 26.98], [-0.96, 1.79, 27.72], [-3.8, 3.45, 28.45], [-1.71, 4.93, 7.83], [-3.13, 6.63, 8.61], [-1.69, 8.29, 9.53], [-3.86, 5.02, 11.71], [-0.98, 6.71, 12.56], [-3.82, 8.39, 13.41], [-1.66, 5.03, 15.44], [-3.14, 6.71, 16.29], [-1.66, 8.39, 17.14], [-3.82, 5.03, 19.18], [-0.98, 6.71, 20.03], [-3.82, 8.39, 20.88], [-1.66, 5.03, 22.91], [-3.11, 6.72, 23.77], [-1.67, 8.41, 24.61], [-3.87, 5.08, 26.74], [-1.07, 6.77, 27.68], [-3.99, 8.45, 28.48], [-6.02, 9.96, 7.83], [-11.75, 1.6, 8.61], [-10.32, 3.26, 9.53], [-8.17, 10.05, 11.71], [-9.61, 1.68, 12.56], [0.49, 3.35, 13.41], [-10.29, 0.0, 15.44], [-11.76, 1.68, 16.29], [-10.29, 3.35, 17.14], [-12.44, 0.0, 19.18], [-9.61, 1.68, 20.03], [0.49, 3.35, 20.88], [-10.29, 0.0, 22.91], [-11.75, 1.68, 23.77], [-10.32, 3.37, 24.62], [-12.48, 0.1, 26.83], [-9.57, 1.76, 27.64], [0.46, 3.52, 28.46], [-10.33, 4.93, 7.83], [1.18, 6.63, 8.61], [2.62, 8.29, 9.53], [0.46, 5.02, 11.71], [-9.61, 6.71, 12.56], [0.49, 8.39, 13.41], [-10.29, 5.03, 15.44], [1.17, 6.71, 16.29], [2.65, 8.39, 17.14], [0.49, 5.03, 19.18], [-9.61, 6.71, 20.03], [0.49, 8.39, 20.88], [-10.29, 5.03, 22.91], [1.2, 6.72, 23.76], [2.65, 8.4, 24.61], [0.4, 5.15, 26.75], [-9.68, 6.8, 27.61], [0.3, 8.4, 28.66], [3.63, 9.65, 52.65], [0.4, 2.11, 51.0], [-11.73, 0.22, 49.77], [-1.49, 1.48, 49.76], [3.62, 9.65, 48.52], [0.4, 2.1, 46.96], [3.63, 9.65, 44.82], [0.39, 2.1, 43.29], [-11.73, 0.22, 42.12], [-1.49, 1.47, 42.09], [3.63, 9.65, 40.92], [0.4, 2.1, 39.39], [3.63, 9.65, 37.25], [0.38, 2.1, 35.69], [-11.74, 0.21, 34.46], [-1.5, 1.47, 34.42], [3.63, 9.64, 33.19], [0.43, 2.06, 31.58], [-2.3, 3.36, 52.65], [-1.22, 5.88, 51.0], [-0.41, 3.99, 49.77], [-3.11, 5.25, 49.76], [-2.3, 3.36, 48.52], [-1.22, 5.88, 46.96], [-2.3, 3.36, 44.82], [-1.22, 5.88, 43.29], [-0.42, 3.99, 42.12], [-3.11, 5.25, 42.09], [-2.3, 3.36, 40.92], [-1.22, 5.88, 39.39], [-2.3, 3.36, 37.25], [-1.22, 5.88, 35.68], [-0.42, 3.99, 34.44], [-3.11, 5.25, 34.43], [-2.31, 3.37, 33.2], [-1.24, 5.87, 31.54], [1.47, 4.62, 52.65], [2.55, 7.14, 51.0], [-9.57, 5.25, 49.77], [0.67, 6.51, 49.76], [1.47, 4.62, 48.52], [2.55, 7.14, 46.96], [1.47, 4.62, 44.82], [2.55, 7.14, 43.29], [-9.58, 5.25, 42.12], [0.66, 6.51, 42.09], [1.47, 4.62, 40.92], [2.55, 7.14, 39.39], [1.47, 4.62, 37.25], [2.54, 7.14, 35.68], [-9.59, 5.25, 34.46], [0.66, 6.51, 34.41], [1.47, 4.61, 33.2], [2.58, 7.1, 31.55], [-0.14, 8.4, 52.65], [-3.38, 0.85, 51.0], [1.74, 9.02, 49.77], [-5.26, 0.22, 49.76], [-0.15, 8.4, 48.52], [-3.38, 0.85, 46.96], [-0.15, 8.39, 44.82], [-3.38, 0.85, 43.29], [1.74, 9.02, 42.12], [-5.27, 0.22, 42.09], [-0.15, 8.39, 40.92], [-3.38, 0.85, 39.39], [-0.15, 8.39, 37.25], [-3.37, 0.84, 35.68], [1.74, 9.02, 34.43], [-5.26, 0.22, 34.43], [-0.15, 8.4, 33.18], [-3.36, 0.87, 31.52], [-6.07, 2.11, 52.65], [-4.99, 4.62, 51.0], [-4.18, 2.74, 49.77], [-6.88, 3.99, 49.76], [-6.08, 2.11, 48.52], [-4.99, 4.62, 46.96], [-6.07, 2.1, 44.82], [-5.0, 4.62, 43.29], [-4.19, 2.73, 42.12], [-6.88, 3.99, 42.09], [-6.07, 2.1, 40.92], [-4.99, 4.62, 39.39], [-6.07, 2.1, 37.25], [-4.99, 4.63, 35.7], [-4.18, 2.74, 34.45], [-6.89, 3.99, 34.46], [-6.08, 2.11, 33.23], [-5.06, 4.65, 31.6], [-3.92, 7.14, 52.65], [-2.84, 9.65, 51.0], [-2.03, 7.77, 49.77], [-4.72, 9.02, 49.76], [-3.92, 7.14, 48.52], [-2.84, 9.65, 46.96], [-3.92, 7.14, 44.82], [-2.84, 9.65, 43.29], [-2.03, 7.77, 42.12], [-4.73, 9.02, 42.09], [-3.92, 7.14, 40.92], [-2.84, 9.65, 39.39], [-3.92, 7.14, 37.25], [-2.83, 9.65, 35.7], [-2.02, 7.77, 34.44], [-4.72, 9.02, 34.45], [-3.92, 7.14, 33.21], [-2.82, 9.69, 31.57], [-9.85, 0.85, 52.65], [-8.77, 3.36, 51.0], [-7.96, 1.48, 49.77], [-10.65, 2.73, 49.76], [-9.85, 0.85, 48.52], [-8.77, 3.36, 46.96], [-9.85, 0.85, 44.82], [-8.77, 3.36, 43.29], [-7.96, 1.48, 42.12], [-10.66, 2.73, 42.09], [-9.85, 0.85, 40.92], [-8.77, 3.36, 39.39], [-9.85, 0.85, 37.25], [-8.78, 3.36, 35.71], [-7.96, 1.47, 34.48], [-10.66, 2.73, 34.45], [-9.85, 0.84, 33.23], [-8.78, 3.34, 31.64], [-7.69, 5.88, 52.65], [-6.61, 8.39, 51.0], [-5.8, 6.51, 49.77], [-8.5, 7.76, 49.76], [-7.69, 5.88, 48.52], [-6.61, 8.39, 46.96], [-7.69, 5.88, 44.82], [-6.61, 8.39, 43.29], [-5.81, 6.51, 42.12], [-8.5, 7.76, 42.09], [-7.69, 5.88, 40.92], [-6.61, 8.39, 39.39], [-7.69, 5.88, 37.25], [-6.62, 8.39, 35.71], [-5.8, 6.51, 34.47], [-8.5, 7.76, 34.44], [-7.69, 5.88, 33.23], [-6.57, 8.38, 31.59]], "relaxed_positions_A": [[-1.71, 9.96, 7.83], [-7.44, 1.6, 8.61], [-6.0, 3.26, 9.53], [-3.86, 10.05, 11.71], [-5.29, 1.68, 12.56], [-8.13, 3.35, 13.41], [-5.98, 0.0, 15.44], [-7.45, 1.68, 16.29], [-5.98, 3.35, 17.14], [-8.13, 0.0, 19.18], [-5.29, 1.68, 20.03], [-8.13, 3.35, 20.88], [-5.98, 0.0, 22.91], [-7.46, 1.67, 23.77], [-5.99, 3.36, 24.62], [-8.13, -0.01, 26.68], [-5.26, 1.68, 27.57], [-8.12, 3.44, 28.23], [-6.02, 4.93, 7.83], [-7.44, 6.63, 8.61], [-6.0, 8.29, 9.53], [-8.17, 5.02, 11.71], [-5.29, 6.71, 12.56], [-8.13, 8.39, 13.41], [-5.98, 5.03, 15.44], [-7.45, 6.71, 16.29], [-5.98, 8.39, 17.14], [-8.13, 5.03, 19.18], [-5.29, 6.71, 20.03], [-8.13, 8.39, 20.88], [-5.98, 5.03, 22.91], [-7.45, 6.72, 23.73], [-5.99, 8.39, 24.61], [-8.17, 5.09, 26.53], [-5.32, 6.7, 27.51], [-8.21, 8.41, 28.36], [2.6, 9.96, 7.83], [-3.13, 1.6, 8.61], [-1.69, 3.26, 9.53], [0.46, 10.05, 11.71], [-0.98, 1.68, 12.56], [-3.82, 3.35, 13.41], [-1.66, 0.0, 15.44], [-3.14, 1.68, 16.29], [-1.66, 3.35, 17.14], [-3.82, 0.0, 19.18], [-0.98, 1.68, 20.03], [-3.82, 3.35, 20.88], [-1.66, 0.0, 22.91], [-3.13, 1.67, 23.79], [-1.67, 3.36, 24.62], [-3.8, -0.03, 26.77], [-0.97, 1.71, 27.58], [-3.82, 3.39, 28.35], [-1.71, 4.93, 7.83], [-3.13, 6.63, 8.61], [-1.69, 8.29, 9.53], [-3.86, 5.02, 11.71], [-0.98, 6.71, 12.56], [-3.82, 8.39, 13.41], [-1.66, 5.03, 15.44], [-3.14, 6.71, 16.29], [-1.66, 8.39, 17.14], [-3.82, 5.03, 19.18], [-0.98, 6.71, 20.03], [-3.82, 8.39, 20.88], [-1.66, 5.03, 22.91], [-3.13, 6.71, 23.77], [-1.66, 8.39, 24.61], [-3.82, 5.04, 26.65], [-1.02, 6.72, 27.56], [-3.94, 8.4, 28.38], [-6.02, 9.96, 7.83], [-11.75, 1.6, 8.61], [-10.32, 3.26, 9.53], [-8.17, 10.05, 11.71], [-9.61, 1.68, 12.56], [0.49, 3.35, 13.41], [-10.29, 0.0, 15.44], [-11.76, 1.68, 16.29], [-10.29, 3.35, 17.14], [-12.44, 0.0, 19.18], [-9.61, 1.68, 20.03], [0.49, 3.35, 20.88], [-10.29, 0.0, 22.91], [-11.77, 1.67, 23.75], [-10.31, 3.35, 24.61], [-12.46, 0.03, 26.68], [-9.57, 1.71, 27.54], [0.46, 3.43, 28.36], [-10.33, 4.93, 7.83], [1.18, 6.63, 8.61], [2.62, 8.29, 9.53], [0.46, 5.02, 11.71], [-9.61, 6.71, 12.56], [0.49, 8.39, 13.41], [-10.29, 5.03, 15.44], [1.17, 6.71, 16.29], [2.65, 8.39, 17.14], [0.49, 5.03, 19.18], [-9.61, 6.71, 20.03], [0.49, 8.39, 20.88], [-10.29, 5.03, 22.91], [1.18, 6.71, 23.76], [2.65, 8.39, 24.61], [0.46, 5.07, 26.65], [-9.63, 6.73, 27.51], [0.41, 8.38, 28.47], [3.63, 9.65, 52.52], [0.4, 2.11, 50.87], [-11.73, 0.22, 49.64], [-1.49, 1.48, 49.63], [3.62, 9.65, 48.39], [0.4, 2.11, 46.83], [3.63, 9.65, 44.69], [0.39, 2.11, 43.16], [-11.73, 0.22, 41.99], [-1.49, 1.48, 41.96], [3.63, 9.65, 40.79], [0.4, 2.11, 39.26], [3.63, 9.65, 37.12], [0.39, 2.1, 35.58], [-11.74, 0.21, 34.41], [-1.49, 1.48, 34.37], [3.63, 9.65, 33.2], [0.42, 2.06, 31.6], [-2.3, 3.37, 52.52], [-1.22, 5.88, 50.87], [-0.41, 3.99, 49.64], [-3.11, 5.25, 49.63], [-2.3, 3.37, 48.39], [-1.22, 5.88, 46.83], [-2.3, 3.36, 44.69], [-1.22, 5.88, 43.16], [-0.42, 3.99, 41.99], [-3.11, 5.25, 41.96], [-2.3, 3.36, 40.79], [-1.22, 5.88, 39.26], [-2.3, 3.36, 37.12], [-1.22, 5.88, 35.57], [-0.42, 3.99, 34.4], [-3.11, 5.25, 34.37], [-2.3, 3.36, 33.21], [-1.24, 5.88, 31.57], [1.47, 4.62, 52.52], [2.55, 7.14, 50.87], [-9.57, 5.25, 49.64], [0.67, 6.51, 49.63], [1.47, 4.62, 48.39], [2.55, 7.14, 46.83], [1.47, 4.62, 44.69], [2.55, 7.14, 43.16], [-9.58, 5.25, 41.99], [0.66, 6.51, 41.96], [1.47, 4.62, 40.79], [2.55, 7.14, 39.26], [1.47, 4.62, 37.12], [2.54, 7.14, 35.57], [-9.58, 5.25, 34.41], [0.66, 6.51, 34.36], [1.48, 4.62, 33.21], [2.56, 7.12, 31.57], [-0.14, 8.4, 52.52], [-3.38, 0.85, 50.87], [1.74, 9.03, 49.64], [-5.26, 0.22, 49.63], [-0.15, 8.4, 48.39], [-3.38, 0.85, 46.83], [-0.15, 8.39, 44.69], [-3.38, 0.85, 43.16], [1.74, 9.02, 41.99], [-5.27, 0.22, 41.96], [-0.15, 8.39, 40.79], [-3.38, 0.85, 39.26], [-0.15, 8.39, 37.12], [-3.38, 0.85, 35.57], [1.74, 9.02, 34.39], [-5.26, 0.22, 34.37], [-0.15, 8.4, 33.19], [-3.37, 0.88, 31.55], [-6.07, 2.11, 52.52], [-4.99, 4.62, 50.87], [-4.18, 2.74, 49.64], [-6.88, 3.99, 49.63], [-6.08, 2.11, 48.39], [-4.99, 4.62, 46.83], [-6.07, 2.11, 44.69], [-5.0, 4.62, 43.16], [-4.19, 2.74, 41.99], [-6.88, 3.99, 41.96], [-6.07, 2.11, 40.79], [-4.99, 4.62, 39.26], [-6.07, 2.11, 37.12], [-4.99, 4.62, 35.58], [-4.18, 2.74, 34.41], [-6.88, 3.99, 34.39], [-6.08, 2.11, 33.22], [-5.06, 4.66, 31.61], [-3.92, 7.14, 52.52], [-2.84, 9.65, 50.87], [-2.03, 7.77, 49.64], [-4.72, 9.02, 49.63], [-3.92, 7.14, 48.39], [-2.84, 9.65, 46.83], [-3.92, 7.14, 44.69], [-2.84, 9.65, 43.16], [-2.03, 7.77, 41.99], [-4.73, 9.02, 41.96], [-3.92, 7.14, 40.79], [-2.84, 9.65, 39.26], [-3.92, 7.14, 37.12], [-2.83, 9.65, 35.58], [-2.03, 7.77, 34.4], [-4.72, 9.02, 34.39], [-3.92, 7.14, 33.21], [-2.82, 9.68, 31.6], [-9.85, 0.85, 52.52], [-8.77, 3.36, 50.87], [-7.96, 1.48, 49.64], [-10.65, 2.74, 49.63], [-9.85, 0.85, 48.39], [-8.77, 3.36, 46.83], [-9.85, 0.85, 44.69], [-8.77, 3.36, 43.16], [-7.96, 1.48, 41.99], [-10.66, 2.73, 41.96], [-9.85, 0.85, 40.79], [-8.77, 3.36, 39.26], [-9.85, 0.85, 37.12], [-8.77, 3.36, 35.58], [-7.96, 1.47, 34.42], [-10.66, 2.73, 34.39], [-9.85, 0.84, 33.22], [-8.79, 3.35, 31.65], [-7.69, 5.88, 52.52], [-6.61, 8.4, 50.87], [-5.8, 6.51, 49.64], [-8.5, 7.77, 49.63], [-7.69, 5.88, 48.39], [-6.61, 8.39, 46.83], [-7.69, 5.88, 44.69], [-6.61, 8.4, 43.16], [-5.81, 6.51, 41.99], [-8.5, 7.77, 41.96], [-7.69, 5.88, 40.79], [-6.61, 8.39, 39.26], [-7.69, 5.88, 37.12], [-6.62, 8.39, 35.59], [-5.8, 6.51, 34.42], [-8.5, 7.77, 34.38], [-7.69, 5.88, 33.22], [-6.58, 8.38, 31.61]], "largest_force_eV_per_A": 0.036}, "run_times": ["structure search with the learned potential PET-MAD and D3 (252 atoms): 292 s on 16 vCPUs (AMD EPYC).", "r²SCAN+rVV10 potentials and edges of a bulk crystal in our DFT code, 2 runs (3 to 6 atoms): 9 to 14 s each on 16 vCPUs (AMD EPYC, Intel Xeon).", "HSE06 band edges of a bulk crystal in our DFT code (3 atoms): 12 s on 16 vCPUs (AMD EPYC).", "HSE06 band edges of a bulk crystal in our DFT code (6 atoms): 27 s on 16 vCPUs (AMD EPYC).", "r²SCAN+rVV10 relaxation of a slab in our DFT code, 3 runs (108 to 252 atoms): 188 to 4,092 s each on 16 vCPUs (Intel Xeon).", "r²SCAN+rVV10 single point of a slab in our DFT code, 3 runs (108 to 252 atoms): 104 to 568 s each on 16 vCPUs (AMD EPYC, Intel Xeon)."]}